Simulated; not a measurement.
{"film": "amorphous In–Zn oxide (In:Zn = 2:1)", "defect": "one Cl in place of an O", "series": "Cl atoms in place of O in amorphous In–Zn oxide (In:Zn = 2:1), from site to site", "method": "Plane-wave PAW DFT in our DFT code, at the one k-point (¼, ¼, ¼) and at the film's own fixed lattice. r²SCAN found the structures, with the middle of a smooth cutoff at 330 eV in the searches and then at 540 eV. HSE06, DD-PBE0 and HISS are single points at those structures, at 510 eV. DD-PBE0 has 1/ε∞ = 0.246 of exact exchange, by the film's calculated ε∞, and HISS is a double range-separated hybrid. An even number of electrons was relaxed without spin, and then tested for a lower magnetic state in r²SCAN, but not in the hybrids. \"HSE06, relaxed\" is no single point, but has each structure converged again in HSE06. At each charge DFT relaxed starting structures about the site. Where a first round of those gave a form of the wanted sort, with an even number of electrons, a learned potential proposed more. The lowest form of that sort was taken, which needn't be the lowest in the cell. Where hops were searched, it then settled, step by step, into any lower minimum that it reaches with its charge kept, either over less than 0.2 eV or, if that minimum is no hop away, by a way no higher than its lowest hop. The film wasn't annealed about it. At +1 it's the ion Cl⁻ at the chosen O's site, or within 2.5 Å of it. At −1, r²SCAN searched for a form that traps two further electrons on metals, of which one lies within 4.2 Å of that site or of the ion. Where there is none, or the level (+1/−1) lies over the conduction edge, it's a shallow donor as far as this search shows, and any such trap is at most metastable. Its starts had the ion at or beside its site, so that form and level are for an ion that has had no time to diffuse away. Parting into a neutral vacancy and a distant ion is often lower, and is estimated apart, where both were calculated. That adds the vacancy's formation energy to that of the added ion that is its cell's lowest in r²SCAN, with no interaction or barrier. Charge 0 wasn't searched, since all three traps of one electron that we tested gave it to the band in a larger cell. A hop moves the defect by over 1.5 Å, or changes which anions are bonded to each other. It keeps its charge all the way, and in r²SCAN has a barrier back of at least 0.15 eV. Ways on which the charge leaves for a band weren't aimed at, and don't count. A move of under 2.5 Å counts only if the ion both loses a metal and gains one. Changing places with an O was hardly searched. A hop may only cross the void that it's in, and leaving that can take several times as much, so the lowest doesn't show how mobile it is. Its hops were aimed at places between the film's atoms. Most leave its own site vacant, though an O may move in. Those by way of a second vacancy, which may be far lower, weren't searched. A hop's barrier is r²SCAN's highest saddle over the start, with no zero-point energy or correction for images. Where it has several, those within 0.1 eV of that one were tested too, and some lower ones, as where its prefactor is large. Its rate adds the waiting time over any of them that lengthens the wait by a quarter or more in some method. An untested one may still be the slowest. A rate is along that one way, and counts no time in any minimum but the start. A hop's end may fall further. A single hop may be undone, so these aren't the activation energies of diffusion. Climbing-image nudged elastic bands (NEBs) ran towards the likeliest neighbouring minima. A saddle was sought at each hump, and any that converged was relaxed down both sides, until saddles, or NEBs with no hump, joined the two ends, or a few rounds had run. The lowest hops found are given, with each sort of end in turn. Rates are from harmonic transition-state theory with quantum modes and no thermal expansion, times Skodje and Truhlar's tunnelling factor for a parabolic barrier. A prefactor is one saddle's rate divided by exp(−barrier/kT), so it includes the zero-point energy, which the barrier leaves out. Every method's rate has r²SCAN's prefactor, in which any other mode within 15 cm⁻¹ of zero counts as 15. The modes are the whole cell's, at the lower cutoff. Structures and charges are r²SCAN's. A way that was still unjoined after a few rounds of NEBs was dropped, unless those put it under every joined hop, in which case more were run. In, Ga and Zn count as bonded to O, F or N within 2.65, 2.35 and 2.5 Å, and to Cl within 0.35 more. Two anions are bonded within 2.1 Å, or 2.3 with Cl. A metal's count of O leaves out an added O₂. Its bond to O is broken or made if it passes that length by 0.15 Å on both sides.", "film's_making": "The film is modelled by 8 cubic, periodic and stoichiometric cells of 168 atoms, with no surface and no hydrogen of their own. A learned potential cooled each from a melt, at 30 K/ps from 1,900 to 700 K, at no pressure. Most compositions were cooled more slowly, but those like this one then tend to crystallise. r²SCAN relaxed the cells to zero pressure, though a cube keeps a shear stress of about 1 GPa, and aged them: it put a vacancy (neutral, and +2) or a proton at each O, or a hydride beside each metal atom, relaxed, undid that and relaxed again, and kept any form that was over 0.04 eV lower with no O–O or metal–metal bond. A wider search can still find lower ones. A sputtered or ALD film isn't made so, and its structure may differ.", "known_errors": "At 14 sites of seven such defects in two compositions, r²SCAN's search was repeated with about twice the starts and paths. Two, of F and Cl in an O's place, found lower starts and hadn't ended. Of the others' 14 lowest barriers, eight stayed within 0.05 eV, and six fell, by 3 to 23%, so a lower hop is often missed. Converged again in cells four times as large, in r²SCAN at the lower cutoff, 13 barriers moved by 0.06 eV (root mean square; 4% of their mean), and one of them by about 20%. Another, which moves 26 atoms, didn't converge there. At the same structures, 94 r²SCAN barriers, none of them O₂'s, differed in VASP by 0.05 eV (root mean square; 4% of their mean), and the oxide ion's by 9%. Against the RPA at the same structures, 131 barriers of F, Cl, N₂ and the oxide ion differed by 8% in r²SCAN, 4% in HSE06, 5% in DD-PBE0 and 14% in HISS (root mean squares, over their mean of 1.3 eV). These defects' prefactors weren't tested, and nor was the harmonic approximation.", "lab_check": "We know of no measured barrier or rate that is surely this defect's, so these values are unchecked.", "cell": {"atoms": "In48 Zn24 O96", "side_Å": 13.01, "film's_density_g/cm³": 6.48}, "site": "cell 7, site 147 (In3Zn), an O that was chosen at random, apart from its cell's others", "charges": [{"charge": "+1", "start": {"it_is": "a chloride ion", "its_anions": [{"atom": "Cl", "its_metals_(and_how_many_O_each_has)": "In at 2.52 Å (4 O), In at 2.60 Å (5 O), Zn at 2.61 Å (4 O), In at 2.62 Å (5 O)", "Bader_charge_e": -0.66}]}, "search": "18 relaxations at neighbouring places, 20 NEBs and 20 saddles, some of which may be the same", "hops": [{"hop": "Cl moves to another place", "its_move_Å": 2.87, "its_metals": {"kept": "Zn", "lost": "In3", "gained": "In3Zn"}, "from_its_site_at_the_start_and_the_end_Å": [0.3, 3.1], "an_O_ends_within_1_Å_of_where_it_was": false, "saddles_on_the_way": 1, "film's_change": {"furthest_move": "Cl by 2.87 Å", "move_over_0.5_Å": "1 Cl and 4 O", "bonds_broken": "1 In–O and 1 Zn–O", "bonds_made": "1 In–O"}, "saddle": {"its_unstable_mode_moves_most": "Cl", "its_anions": [{"atom": "Cl", "its_metals_(and_how_many_O_each_has)": "Zn at 2.36 Å (3 O), In at 2.44 Å (4 O)", "Bader_charge_e": -0.67}], "atoms_within_3.5_Å_of_the_moving_Cl_xyz": "Cl 0.00 0.00 0.00; Zn 1.87 -0.69 1.26; In -2.31 -0.58 0.53; O 2.55 -0.71 -0.52; O -2.44 0.73 -1.17; O 0.37 1.98 -2.10; O -1.52 -0.53 2.48; In 2.24 0.91 -1.91; O 1.83 0.92 2.30; In -1.05 0.61 -2.92; In -0.23 1.12 2.96; O 0.97 -0.50 -2.98; In -2.04 2.47 -0.15; O 1.24 -2.33 2.04", "imaginary_wavenumber_cm⁻¹": 78}, "end": {"it_is": "a chloride ion", "its_anions": [{"atom": "Cl", "its_metals_(and_how_many_O_each_has)": "Zn at 2.57 Å (3 O), In at 2.63 Å (4 O), Zn at 2.65 Å (4 O), In at 2.84 Å (5 O), In at 2.88 Å (5 O)", "Bader_charge_e": -0.69}]}, "end_over_the_start_eV": {"r²SCAN": 0.66, "HSE06": 0.66, "DD-PBE0": 0.66, "HISS": 0.71}, "barrier_eV": {"r²SCAN": 0.95, "HSE06": 0.99, "DD-PBE0": 0.99, "HISS": 1.09}, "barrier's_range_across_methods": {"eV": 0.14, "percent_of_their_mean": 14}, "zero-point_change_eV": -0.02, "rates": {"100 °C": {"prefactor_THz": 290.0, "log10_of_the_rate_per_second": {"r²SCAN": 1.6, "HSE06": 1.1, "DD-PBE0": 1.1, "HISS": -0.3}, "range_in_decades": 1.9}, "250 °C": {"prefactor_THz": 300.0, "log10_of_the_rate_per_second": {"r²SCAN": 5.3, "HSE06": 4.9, "DD-PBE0": 4.9, "HISS": 4.0}, "range_in_decades": 1.3}, "400 °C": {"prefactor_THz": 310.0, "log10_of_the_rate_per_second": {"r²SCAN": 7.3, "HSE06": 7.1, "DD-PBE0": 7.1, "HISS": 6.3}, "range_in_decades": 1.0}}, "notes": ["At the saddle, relaxing in HSE06 led to another structure, with a move of 0.5 Å, so that has no value.", "At the end, relaxing in HSE06 led to another structure, with a move of 0.7 Å, so that has no value."]}], "barriers_of_the_other_hops_that_were_found,_in_r²SCAN_at_the_lower_cutoff_eV": [1.13, 1.22, 2.25, 2.41], "notes": ["r²SCAN's search also met a minimum 0.24 eV under the start, with the defect 4.7 Å away and 4 of the atoms moved by over 0.5 Å."]}], "note_on_the_runs": "A run of rough relaxations has up to four, with the time of all and the steps of the longest.", "run_times": ["rough r²SCAN relaxations of a search, in our DFT code, 5 runs (168 atoms): 603 to 1,375 s each on 4 vCPUs (AMD EPYC, Intel Xeon).", "rough r²SCAN bands, with their saddles and descents, in our DFT code, 20 runs (168 atoms): 240 to 3,700 s each on 4 vCPUs (AMD EPYC, AMD EPYC 9755, Intel Xeon).", "r²SCAN saddle search and single point, in our DFT code (168 atoms): 282 s on 8 vCPUs (AMD EPYC 9755).", "single points in HSE06, DD-PBE0, HISS, with the search for lower states, in our DFT code, 2 runs (168 atoms): 39 to 49 s each on one H100.", "HSE06 saddle search and single point, in our DFT code (168 atoms): 37 s on one H100.", "r²SCAN relaxation and single point, in our DFT code (168 atoms): 240 s on 8 vCPUs (AMD EPYC 9755).", "HSE06 relaxation and single point, in our DFT code (168 atoms): 25 s on one H100.", "the whole cell's rough r²SCAN force constants, by finite differences, in our DFT code, 2 runs (168 atoms): 186 to 243 s each on one H100."]}